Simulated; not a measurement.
{"formula": "Ba5Bi2O10", "space_group": "Cc", "property": "infrared spectrum", "method": {"name": "r²SCAN, from the harmonic vibrations at Γ and the Born charges", "program": "dft", "known_error": "In our tests of r²SCAN on 200 measured infrared and Raman lines of 41 crystals, half of the frequencies were within 1.6% and nine in ten within 7%, soft ones worst, but no intensity was compared with a measurement."}, "notes": ["By symmetry, the optical modes are 49A′ + 50A″, seen in both Raman and infrared spectra.", "Only a few kinds of bond are examined in naming a mode's motion, so it may also stretch others.", "The lines are at their harmonic, transverse frequencies. Stability away from Γ wasn't calculated. Intensities are areas, averaged over directions and for a mole of the formula as it's written. A relative one has the largest as 100. Brackets give the direction of the field that is absorbed. Only the main shares of the kinetic energy are given.", "r²SCAN can greatly overstate the polar distortion of a salt of Pb or Bi, and the frequencies and the static permittivity may then be well off.", "The values leave out spin–orbit coupling.", "The remaining notes are on the crystal's structure and ground state.", "The gap in r²SCAN is typically 20 to 30% too narrow, by our tests."], "caution": "The crystal's structure or ground state is in some doubt; see the notes after the results.", "structure": {"cell": {"a": 6.254, "b": 10.869, "c": 18.474, "beta": 88.55}, "sites": [["Ba", "4a", 0, 0.0088, 0], ["Ba", "4a", 0.0223, 0.0145, 0.7442], ["Ba", "4a", 0.0226, 0.3175, 0.8951], ["Ba", "4a", 0.0475, 0.3409, 0.3507], ["Ba", "4a", 0.505, 0.1685, 0.6235], ["Bi", "4a", 0.0241, 0.3473, 0.7042], ["Bi", "4a", 0.4951, 0.1716, 0.0416], ["O", "4a", 0.0899, 0.4811, 0.2439], ["O", "4a", 0.182, 0.2136, 0.4779], ["O", "4a", 0.2532, 0.3829, 0.6112], ["O", "4a", 0.2119, 0.2353, 0.0032], ["O", "4a", 0.2562, 0.2541, 0.7586], ["O", "4a", 0.2699, 0.1843, 0.2745], ["O", "4a", 0.3157, 0.067, 0.1256], ["O", "4a", 0.4463, 0.4184, 0.3729], ["O", "4a", 0.5182, 0.0174, 0.9781], ["O", "4a", 0.4655, 0.3077, 0.132]], "relaxed_in": "r²SCAN", "starting_structure": "a guess, made by putting other elements into another crystal's structure, and relaxing or resizing it with learned potentials"}, "values": {"infrared_active_lines": 99, "strongest_line_cm-1": 250, "its_intensity_km_per_mol": 1196, "total_intensity_km_per_mol": 10644, "highest_polar_longitudinal_frequency_cm-1": 630, "lines": [{"frequency_cm-1": 28, "symmetry": "A′ (⊥ b)", "relative_intensity": 0, "raman_active": true, "kinetic_energy": "Ba 47%, Bi 32%, O 20%"}, {"frequency_cm-1": 28, "symmetry": "A″ (∥ b)", "relative_intensity": 0, "raman_active": true, "kinetic_energy": "Ba 55%, Bi 26%, O 19%"}, {"frequency_cm-1": 37, "symmetry": "A″ (∥ b)", "relative_intensity": 0, "raman_active": true, "kinetic_energy": "Ba 59%, Bi 29%"}, {"frequency_cm-1": 39, "symmetry": "A′ (⊥ b)", "relative_intensity": 0, "raman_active": true, "kinetic_energy": "Ba 55%, Bi 33%"}, {"frequency_cm-1": 42, "symmetry": "A″ (∥ b)", "relative_intensity": 2, "raman_active": true, "kinetic_energy": "Ba 77%"}, {"frequency_cm-1": 48, "symmetry": "A′ (⊥ b)", "relative_intensity": 6, "raman_active": true, "kinetic_energy": "Ba 62%, Bi 21%, O 17%"}, {"frequency_cm-1": 57, "symmetry": "A″ (∥ b)", "relative_intensity": 0, "raman_active": true, "kinetic_energy": "Ba 52%, O 36%"}, {"frequency_cm-1": 59, "symmetry": "A′ (⊥ b)", "relative_intensity": 1, "raman_active": true, "kinetic_energy": "Ba 76%, O 16%"}, {"frequency_cm-1": 63, "symmetry": "A′ (⊥ b)", "relative_intensity": 2, "raman_active": true, "kinetic_energy": "Ba 51%, O 28%, Bi 21%"}, {"frequency_cm-1": 66, "symmetry": "A″ (∥ b)", "relative_intensity": 0, "raman_active": true, "kinetic_energy": "Ba 67%, Bi 22%"}, {"frequency_cm-1": 70, "symmetry": "A′ (⊥ b)", "relative_intensity": 4, "raman_active": true, "kinetic_energy": "Ba 84%"}, {"frequency_cm-1": 74, "symmetry": "A″ (∥ b)", "relative_intensity": 2, "raman_active": true, "kinetic_energy": "Ba 80%"}, {"frequency_cm-1": 76, "symmetry": "A″ (∥ b)", "relative_intensity": 0, "raman_active": true, "kinetic_energy": "Ba 59%, Bi 26%"}, {"frequency_cm-1": 77, "symmetry": "A″ (∥ b)", "relative_intensity": 0, "raman_active": true, "kinetic_energy": "Ba 86%"}, {"frequency_cm-1": 78, "symmetry": "A′ (⊥ b)", "relative_intensity": 1, "raman_active": true, "kinetic_energy": "Ba 80%"}, {"frequency_cm-1": 85, "symmetry": "A′ (⊥ b)", "relative_intensity": 6, "raman_active": true, "kinetic_energy": "Ba 77%"}, {"frequency_cm-1": 88, "symmetry": "A″ (∥ b)", "relative_intensity": 0, "raman_active": true, "kinetic_energy": "Ba 78%, Bi 15%"}, {"frequency_cm-1": 90, "symmetry": "A″ (∥ b)", "relative_intensity": 0, "raman_active": true, "kinetic_energy": "Ba 44%, Bi 43%"}, {"frequency_cm-1": 94, "symmetry": "A′ (⊥ b)", "relative_intensity": 6, "raman_active": true, "kinetic_energy": "Ba 70%, Bi 20%"}, {"frequency_cm-1": 96, "symmetry": "A″ (∥ b)", "relative_intensity": 4, "raman_active": true, "kinetic_energy": "Ba 67%, Bi 23%"}, {"frequency_cm-1": 97, "symmetry": "A′ (⊥ b)", "relative_intensity": 8, "raman_active": true, "kinetic_energy": "Ba 71%, Bi 16%"}, {"frequency_cm-1": 101, "symmetry": "A′ (⊥ b)", "relative_intensity": 7, "raman_active": true, "kinetic_energy": "Ba 89%"}, {"frequency_cm-1": 101, "symmetry": "A″ (∥ b)", "relative_intensity": 5, "raman_active": true, "kinetic_energy": "Ba 83%"}, {"frequency_cm-1": 104, "symmetry": "A′ (⊥ b)", "relative_intensity": 1, "raman_active": true, "kinetic_energy": "Ba 80%"}, {"frequency_cm-1": 106, "symmetry": "A″ (∥ b)", "relative_intensity": 2, "raman_active": true, "kinetic_energy": "Ba 77%"}, {"frequency_cm-1": 108, "symmetry": "A′ (⊥ b)", "relative_intensity": 2, "raman_active": true, "kinetic_energy": "Ba 75%"}, {"frequency_cm-1": 110, "symmetry": "A″ (∥ b)", "relative_intensity": 0, "raman_active": true, "kinetic_energy": "Ba 72%, Bi 17%"}, {"frequency_cm-1": 111, "symmetry": "A″ (∥ b)", "relative_intensity": 9, "raman_active": true, "kinetic_energy": "Ba 59%, O 21%, Bi 21%"}, {"frequency_cm-1": 111, "symmetry": "A′ (⊥ b)", "relative_intensity": 1, "raman_active": true, "kinetic_energy": "Ba 70%, O 19%"}, {"frequency_cm-1": 117, "symmetry": "A′ (⊥ b)", "relative_intensity": 8, "raman_active": true, "kinetic_energy": "Ba 66%, Bi 19%, O 15%"}, {"frequency_cm-1": 120, "symmetry": "A″ (∥ b)", "relative_intensity": 10, "raman_active": true, "kinetic_energy": "Ba 71%, Bi 17%"}, {"frequency_cm-1": 123, "symmetry": "A′ (⊥ b)", "relative_intensity": 4, "raman_active": true, "kinetic_energy": "Ba 70%, Bi 16%"}, {"frequency_cm-1": 124, "symmetry": "A″ (∥ b)", "relative_intensity": 2, "raman_active": true, "kinetic_energy": "Ba 82%"}, {"frequency_cm-1": 125, "symmetry": "A″ (∥ b)", "relative_intensity": 0, "raman_active": true, "kinetic_energy": "Ba 70%, Bi 20%"}, {"frequency_cm-1": 128, "symmetry": "A″ (∥ b)", "relative_intensity": 0, "raman_active": true, "kinetic_energy": "Ba 83%"}, {"frequency_cm-1": 129, "symmetry": "A′ (⊥ b)", "relative_intensity": 0, "raman_active": true, "kinetic_energy": "Ba 75%"}, {"frequency_cm-1": 132, "symmetry": "A″ (∥ b)", "relative_intensity": 0, "raman_active": true, "kinetic_energy": "O 44%, Ba 39%, Bi 17%"}, {"frequency_cm-1": 135, "symmetry": "A′ (⊥ b)", "relative_intensity": 2, "raman_active": true, "kinetic_energy": "Ba 46%, O 40%"}, {"frequency_cm-1": 146, "symmetry": "A′ (⊥ b)", "relative_intensity": 21, "raman_active": true, "kinetic_energy": "Ba 69%, O 21%"}, {"frequency_cm-1": 153, "symmetry": "A′ (⊥ b)", "relative_intensity": 0, "raman_active": true, "kinetic_energy": "O 88%", "motion": "bends Bi₂O₉ groups"}, {"frequency_cm-1": 154, "symmetry": "A″ (∥ b)", "relative_intensity": 0, "raman_active": true, "kinetic_energy": "O 86%", "motion": "bends Bi₂O₉ groups"}, {"frequency_cm-1": 160, "symmetry": "A″ (∥ b)", "relative_intensity": 3, "raman_active": true, "kinetic_energy": "O 75%, Bi 17%", "motion": "bends Bi₂O₉ groups"}, {"frequency_cm-1": 162, "symmetry": "A′ (⊥ b)", "relative_intensity": 10, "raman_active": true, "kinetic_energy": "O 70%, Ba 17%", "motion": "bends Bi₂O₉ groups"}, {"frequency_cm-1": 170, "symmetry": "A′ (⊥ b)", "relative_intensity": 8, "raman_active": true, "kinetic_energy": "O 62%, Bi 26%", "motion": "bends Bi₂O₉ groups"}, {"frequency_cm-1": 172, "symmetry": "A″ (∥ b)", "relative_intensity": 1, "raman_active": true, "kinetic_energy": "O 66%, Bi 21%", "motion": "bends Bi₂O₉ groups"}, {"frequency_cm-1": 176, "symmetry": "A″ (∥ b)", "relative_intensity": 1, "raman_active": true, "kinetic_energy": "O 77%", "motion": "bends Bi₂O₉ groups"}, {"frequency_cm-1": 177, "symmetry": "A′ (⊥ b)", "relative_intensity": 0, "raman_active": true, "kinetic_energy": "O 73%, Bi 17%", "motion": "bends Bi₂O₉ groups"}, {"frequency_cm-1": 181, "symmetry": "A′ (⊥ b)", "relative_intensity": 4, "raman_active": true, "kinetic_energy": "O 83%", "motion": "bends Bi₂O₉ groups"}, {"frequency_cm-1": 183, "symmetry": "A″ (∥ b)", "relative_intensity": 0, "raman_active": true, "kinetic_energy": "O 89%", "motion": "bends Bi₂O₉ groups"}, {"frequency_cm-1": 200, "symmetry": "A″ (∥ b)", "relative_intensity": 9, "raman_active": true, "kinetic_energy": "O 90%", "motion": "bends Bi₂O₉ groups"}, {"frequency_cm-1": 206, "symmetry": "A′ (⊥ b)", "relative_intensity": 0, "raman_active": true, "kinetic_energy": "Bi 54%, O 43%", "motion": "bends Bi₂O₉ groups"}, {"frequency_cm-1": 209, "symmetry": "A′ (⊥ b)", "relative_intensity": 3, "raman_active": true, "kinetic_energy": "O 83%", "motion": "bends Bi₂O₉ groups"}, {"frequency_cm-1": 213, "symmetry": "A′ (⊥ b)", "relative_intensity": 20, "raman_active": true, "kinetic_energy": "O 93%", "motion": "bends Bi₂O₉ groups"}, {"frequency_cm-1": 218, "symmetry": "A″ (∥ b)", "relative_intensity": 0, "raman_active": true, "kinetic_energy": "Bi 49%, O 40%", "motion": "bends Bi₂O₉ groups"}, {"frequency_cm-1": 222, "symmetry": "A″ (∥ b)", "relative_intensity": 40, "raman_active": true, "kinetic_energy": "O 96%"}, {"frequency_cm-1": 231, "symmetry": "A″ (∥ b)", "relative_intensity": 3, "raman_active": true, "kinetic_energy": "O 83%", "motion": "bends Bi₂O₉ groups"}, {"frequency_cm-1": 233, "symmetry": "A′ (⊥ b)", "relative_intensity": 8, "raman_active": true, "kinetic_energy": "O 91%"}, {"frequency_cm-1": 250, "symmetry": "A′ (⊥ b)", "relative_intensity": 100, "raman_active": true, "kinetic_energy": "O 87%", "motion": "bends Bi₂O₉ groups"}, {"frequency_cm-1": 254, "symmetry": "A″ (∥ b)", "relative_intensity": 8, "raman_active": true, "kinetic_energy": "O 95%", "motion": "bends Bi₂O₉ groups"}, {"frequency_cm-1": 261, "symmetry": "A′ (⊥ b)", "relative_intensity": 70, "raman_active": true, "kinetic_energy": "O 94%", "motion": "bends Bi₂O₉ groups"}, {"frequency_cm-1": 267, "symmetry": "A″ (∥ b)", "relative_intensity": 2, "raman_active": true, "kinetic_energy": "O 94%", "motion": "bends Bi₂O₉ groups"}, {"frequency_cm-1": 272, "symmetry": "A′ (⊥ b)", "relative_intensity": 14, "raman_active": true, "kinetic_energy": "O 96%", "motion": "bends Bi₂O₉ groups"}, {"frequency_cm-1": 284, "symmetry": "A′ (⊥ b)", "relative_intensity": 29, "raman_active": true, "kinetic_energy": "O 93%", "motion": "bends Bi₂O₉ groups"}, {"frequency_cm-1": 289, "symmetry": "A″ (∥ b)", "relative_intensity": 8, "raman_active": true, "kinetic_energy": "O 95%", "motion": "bends Bi₂O₉ groups"}, {"frequency_cm-1": 296, "symmetry": "A″ (∥ b)", "relative_intensity": 0, "raman_active": true, "kinetic_energy": "O 98%", "motion": "bends Bi₂O₉ groups"}, {"frequency_cm-1": 304, "symmetry": "A′ (⊥ b)", "relative_intensity": 3, "raman_active": true, "kinetic_energy": "O 96%", "motion": "bends Bi₂O₉ groups"}, {"frequency_cm-1": 312, "symmetry": "A″ (∥ b)", "relative_intensity": 22, "raman_active": true, "kinetic_energy": "O 89%", "motion": "bends Bi₂O₉ groups"}, {"frequency_cm-1": 312, "symmetry": "A′ (⊥ b)", "relative_intensity": 22, "raman_active": true, "kinetic_energy": "O 89%", "motion": "bends Bi₂O₉ groups"}, {"frequency_cm-1": 321, "symmetry": "A′ (⊥ b)", "relative_intensity": 12, "raman_active": true, "kinetic_energy": "O 90%", "motion": "bends Bi₂O₉ groups"}, {"frequency_cm-1": 323, "symmetry": "A″ (∥ b)", "relative_intensity": 18, "raman_active": true, "kinetic_energy": "O 91%", "motion": "bends Bi₂O₉ groups"}, {"frequency_cm-1": 326, "symmetry": "A″ (∥ b)", "relative_intensity": 3, "raman_active": true, "kinetic_energy": "O 95%", "motion": "bends Bi₂O₉ groups"}, {"frequency_cm-1": 338, "symmetry": "A′ (⊥ b)", "relative_intensity": 0, "raman_active": true, "kinetic_energy": "O 98%", "motion": "bends Bi₂O₉ groups"}, {"frequency_cm-1": 343, "symmetry": "A″ (∥ b)", "relative_intensity": 0, "raman_active": true, "kinetic_energy": "O 97%", "motion": "bends Bi₂O₉ groups"}, {"frequency_cm-1": 352, "symmetry": "A′ (⊥ b)", "relative_intensity": 59, "raman_active": true, "kinetic_energy": "O 98%"}, {"frequency_cm-1": 358, "symmetry": "A″ (∥ b)", "relative_intensity": 0, "raman_active": true, "kinetic_energy": "O 98%", "motion": "stretches Bi–O antisymmetrically"}, {"frequency_cm-1": 363, "symmetry": "A′ (⊥ b)", "relative_intensity": 3, "raman_active": true, "kinetic_energy": "O 97%"}, {"frequency_cm-1": 369, "symmetry": "A″ (∥ b)", "relative_intensity": 0, "raman_active": true, "kinetic_energy": "O 99%", "motion": "stretches Bi–O antisymmetrically"}, {"frequency_cm-1": 369, "symmetry": "A′ (⊥ b)", "relative_intensity": 2, "raman_active": true, "kinetic_energy": "O 99%", "motion": "stretches Bi–O antisymmetrically"}, {"frequency_cm-1": 416, "symmetry": "A″ (∥ b)", "relative_intensity": 16, "raman_active": true, "kinetic_energy": "O 96%", "motion": "stretches Bi–O"}, {"frequency_cm-1": 417, "symmetry": "A′ (⊥ b)", "relative_intensity": 0, "raman_active": true, "kinetic_energy": "O 97%", "motion": "stretches Bi–O"}, {"frequency_cm-1": 420, "symmetry": "A″ (∥ b)", "relative_intensity": 7, "raman_active": true, "kinetic_energy": "O 95%"}, {"frequency_cm-1": 423, "symmetry": "A″ (∥ b)", "relative_intensity": 0, "raman_active": true, "kinetic_energy": "O 96%", "motion": "stretches Bi–O"}, {"frequency_cm-1": 423, "symmetry": "A′ (⊥ b)", "relative_intensity": 24, "raman_active": true, "kinetic_energy": "O 97%", "motion": "stretches Bi–O"}, {"frequency_cm-1": 462, "symmetry": "A′ (⊥ b)", "relative_intensity": 26, "raman_active": true, "kinetic_energy": "O 93%", "motion": "stretches Bi–O"}, {"frequency_cm-1": 494, "symmetry": "A″ (∥ b)", "relative_intensity": 0, "raman_active": true, "kinetic_energy": "O 92%", "motion": "stretches Bi–O"}, {"frequency_cm-1": 514, "symmetry": "A′ (⊥ b)", "relative_intensity": 0, "raman_active": true, "kinetic_energy": "O 98%", "motion": "stretches Bi–O symmetrically"}, {"frequency_cm-1": 516, "symmetry": "A″ (∥ b)", "relative_intensity": 0, "raman_active": true, "kinetic_energy": "O 98%", "motion": "stretches Bi–O symmetrically"}, {"frequency_cm-1": 530, "symmetry": "A′ (⊥ b)", "relative_intensity": 50, "raman_active": true, "kinetic_energy": "O 95%", "motion": "stretches Bi–O antisymmetrically"}, {"frequency_cm-1": 531, "symmetry": "A″ (∥ b)", "relative_intensity": 25, "raman_active": true, "kinetic_energy": "O 94%", "motion": "stretches Bi–O antisymmetrically"}, {"frequency_cm-1": 531, "symmetry": "A″ (∥ b)", "relative_intensity": 5, "raman_active": true, "kinetic_energy": "O 95%", "motion": "stretches Bi–O antisymmetrically"}, {"frequency_cm-1": 532, "symmetry": "A′ (⊥ b)", "relative_intensity": 7, "raman_active": true, "kinetic_energy": "O 94%", "motion": "stretches Bi–O antisymmetrically"}, {"frequency_cm-1": 544, "symmetry": "A′ (⊥ b)", "relative_intensity": 6, "raman_active": true, "kinetic_energy": "O 95%", "motion": "stretches Bi–O antisymmetrically"}, {"frequency_cm-1": 547, "symmetry": "A″ (∥ b)", "relative_intensity": 35, "raman_active": true, "kinetic_energy": "O 95%", "motion": "stretches Bi–O antisymmetrically"}, {"frequency_cm-1": 553, "symmetry": "A′ (⊥ b)", "relative_intensity": 21, "raman_active": true, "kinetic_energy": "O 95%", "motion": "stretches Bi–O antisymmetrically"}, {"frequency_cm-1": 554, "symmetry": "A″ (∥ b)", "relative_intensity": 17, "raman_active": true, "kinetic_energy": "O 95%", "motion": "stretches Bi–O antisymmetrically"}, {"frequency_cm-1": 604, "symmetry": "A′ (⊥ b)", "relative_intensity": 32, "raman_active": true, "kinetic_energy": "O 99%", "motion": "stretches Bi–O symmetrically"}, {"frequency_cm-1": 620, "symmetry": "A″ (∥ b)", "relative_intensity": 3, "raman_active": true, "kinetic_energy": "O 96%", "motion": "stretches Bi–O symmetrically"}, {"frequency_cm-1": 624, "symmetry": "A′ (⊥ b)", "relative_intensity": 2, "raman_active": true, "kinetic_energy": "O 96%", "motion": "stretches Bi–O symmetrically"}, {"frequency_cm-1": 629, "symmetry": "A″ (∥ b)", "relative_intensity": 0, "raman_active": true, "kinetic_energy": "O 96%", "motion": "stretches Bi–O symmetrically"}]}, "ground_state": {"method": "r²SCAN", "program": "dft", "energy_above_hull_meV_per_atom": 5, "magnetic_order": "none"}, "notes_on_the_results": {"notes": ["The Born charges, as means over directions and each element's atoms, are 2.77 for Ba, 4.08 for Bi and −2.20 for O. A line's dipole needn't follow from the mean Born charges, since their principal values run from 2.15 to 3.53 for Ba and from −3.44 to −1.55 for O.", "The remaining notes are on the crystal's structure and ground state.", "The crystal's relaxation moved far from the starting structure."]}, "run_times": {"this_property": ["r²SCAN DFPT Γ-point phonons, permittivity and Born charges with their ground state (34 atoms, 30 k-points, further k-points of its own for the field's response): 3.1 min on 16 vCPUs (AMD EPYC)."]}}